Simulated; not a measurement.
{"property": "local vibrational modes of a defect", "host": "bixbyite Y₂O₃", "formula": "Y2O3", "defect": "Hf on a site of Y paired with an interstitial O", "symbol": "Hf_Y–O_i", "charge": "-2", "space_group_of_the_host": "Ia-3", "series": ["Local modes of an interstitial O paired with another defect, in bixbyite Y₂O₃", "Local modes of Hf_Y–O_i in bixbyite Y₂O₃, by charge", "Local modes of Hf_Y–O_i(-2) across hosts"], "method": "Every value is calculated by DFT, and not measured, in the plane-wave PAW program VASP 6.6.1, and is in the meta-GGA r²SCAN unless it's under another method's name. The cell has 80 sites, on the lattice of r²SCAN in our DFT code, with one mean-value k-point, a cutoff of 500 eV and the PAW files Hf_sv_GW, O_GW_new and Y_sv. Its charge has a uniform background, and its forces no correction for that. Each run began with a rough one in PBEsol, from neutral atoms, whose mismatch in charge can set off a BRMIX warning there. The form and spin that it starts from were the lowest at this charge in HSE06, in a search of many sites, shapes and spins in our DFT code, on an earlier build, in which this charge is stable for some Fermi levels. That leaves out states whose carrier spreads into the host's bands. Such a search misses a lower form in about 4% of cases. r²SCAN relaxed that start, and moved the light atom (O#1) by ±0.02 Å along three axes. The other force constants began as the perfect supercell's in r²SCAN, with guessed springs for new bonds. Those that a local mode needs were then calculated, by further moves along it, until at least 95% of it lay along calculated moves. That analysis is by our own code. To compare methods, the screened hybrid HSE06 and the GGAs PBEsol and RPBE were each set to relax the defect in that cell, and to move it there along the highest of those modes, up to three (only the highest of a degenerate set), allowing for a small change in their shape. All keep that one lattice. Each method's own would change its values. There is no dispersion term, spin–orbit coupling, temperature or zero-point expansion of the lattice.", "lab_check": "For modes of heavier atoms, r²SCAN passed a check against 45 measured lines in semiconductors, with none in an oxide. It found no mode for one. Its harmonic values of the rest were 2.0% off on average and 9% at worst, and its changes between defects in one host were 8% off, with the right sign in 269 of the 270 that were over 3%. HSE06 was about 2% off, and PBEsol and RPBE 3 to 4% too low. Over both H and heavier atoms, 45 isotope shifts were 4.6% off. Most of the measured lines were read in abstracts, reviews and tables, and no mode in a gap of the host's bands was among them.", "known_error": "In 95 defects in oxides, nitrides and other crystals with wide gaps, a cell of about twice this size changed local modes by 0.5% on average and 2.6% at most, but for one that relaxed otherwise. A 2×2×2 k-mesh changed those of about 120 defects by 0.2% on average and 3% at most. Harder PAW files at 950 eV changed 115 defects' modes by 0.5% on average and 7% at most. Moving every atom changed three defects' by at most 0.2%. A mode near a band's edge can count as local in one cell and not in another, and one can be missed if it's weakly localised, above all in a gap, or if it lies mostly on a displaced neighbour. Under 1,000 cm⁻¹ HSE06's values, which come from its forces, are now and then rough. ", "definitions": "A local mode here lies outside the perfect crystal's phonon bands (over 1% above their top, or in a gap and 2.5% clear of them), and has at least 30% of its kinetic energy on the light atoms and their neighbours. The defect's other atoms may have modes of their own, which are given apart, and only where they were calculated and lie over 2% above the bands. The point group is that of the atoms within about 3 Å of the defect, to 0.05 Å. Modes that it makes degenerate are given as one, at their mean, since the cell's shape and its k-points can split them, and can lower the point group too. Wavenumbers are harmonic unless they're called anharmonic, and are for each element's commonest isotope. Whether a mode shows in infrared absorption or Raman scattering isn't calculated. A light atom's force constants and own wavenumbers are with every other atom held, along its three principal axes, and aren't lines of a spectrum. Its quartiles are those of the wavenumbers among which its kinetic energy along that axis is shared once all atoms move. Inside the host's bands these are rough, since they rest mostly on the perfect crystal's force constants, and are no sharp lines. A small v is a vacancy.", "notes": ["In the search this charge was stable over less than 0.15 eV of Fermi levels in HSE06 and not stable in r²SCAN, so it may not occur in equilibrium."], "structure_in_r²SCAN": {"shape": "One Hf lies on a 6-fold site of Y, with 7 O at 2.07 to 2.39 Å. One O lies between the sites, with 1 Hf at 2.07 Å, 3 Y at 2.25 to 2.29 Å and 6 O at 2.50 to 2.72 Å. Those two atoms are 2.07 Å apart.", "point_group": "C1", "atoms_Å": {"O#1": "0.000 0.000 0.000", "Hf#2": "0.973 -1.348 1.226", "Y#3": "1.388 1.377 -1.110", "Y#4": "-1.362 -1.024 -1.486", "Y#5": "-1.339 1.370 1.246", "O#6": "-0.474 -2.456 0.072", "O#7": "2.455 0.019 0.612", "O#8": "0.118 0.045 2.574", "O#9": "-0.111 0.576 -2.586", "O#10": "-2.710 -0.018 0.009", "O#11": "-0.109 2.712 -0.142", "O#12": "-0.149 5.419 0.440"}, "largest_force_left_eV/Å": 0.006}, "electrons_in_r²SCAN": {"net_spin_μB": 1, "least_gap_within_one_spin_at_the_k_point_eV": 1.31, "energies_of_other_net_spins_above_it_unrelaxed_eV": {"3 μB": 4.92}}, "top_of_the_host's_phonon_bands_in_r²SCAN": "619 cm⁻¹, from the force constants of a perfect cell of 160 sites. Those lack the long-range field of the longest longitudinal optical waves, which may lie higher, or in a gap. Without that field a gap among the optical bands can also close, and a mode in it then isn't listed.", "local_modes": [{"r²SCAN_wavenumber_cm⁻¹": 685, "degeneracy": 1, "lies": "11% above the host's phonon bands", "motion": "It mainly stretches Hf#2–O#1.", "shares_of_its_kinetic_energy": {"O#7": 0.32, "O#1": 0.31, "O#8": 0.15, "O#6": 0.05}, "moves_for_a_longest_of_1": {"O#1": "-0.46 0.58 -0.64", "O#6": "-0.23 -0.31 -0.13", "O#7": "0.78 0.62 -0.02", "O#8": "-0.13 0.41 0.54", "O#9": "0.04 0.01 0.19", "O#10": "0.07 0.04 -0.05", "O#11": "0.04 -0.14 -0.02"}, "changes_of_bonds_with_those_moves": {"O#1–Hf#2": 1.01, "O#1–Y#3": -0.42, "O#1–Y#4": -0.45, "O#1–Y#5": -0.29, "O#1–O#6": 0.85, "O#1–O#7": 1.35, "O#1–O#8": 1.19, "O#1–O#9": -0.95, "O#1–O#10": -0.52, "O#1–O#11": -0.77}, "direction_of_O#1's_move": "8° from a ⟨111⟩ direction", "isotopes_in_r²SCAN": [{"change": "¹⁸O in place of ¹⁶O at O#1", "wavenumber_cm⁻¹": 675, "shift_cm⁻¹": -10.2}, {"change": "¹⁸O in place of ¹⁶O at O#7", "wavenumber_cm⁻¹": 675, "shift_cm⁻¹": -10.1}], "by_method_cm⁻¹": {"r²SCAN": 685, "HSE06": 687, "PBEsol": 659, "RPBE": 670}, "methods'_range_as_%_of_their_mean": 4.2}, {"r²SCAN_wavenumber_cm⁻¹": 640, "degeneracy": 1, "lies": "3% above the host's phonon bands, but so near them that the longest longitudinal optical waves, which the cell lacks, may reach it", "shares_of_its_kinetic_energy": {"O#6": 0.33, "O#1": 0.17, "O#12": 0.11, "O#7": 0.07, "O#9": 0.04, "O#11": 0.03}, "moves_for_a_longest_of_1": {"O#1": "0.34 0.63 -0.06", "O#6": "-0.19 -0.88 0.45", "O#7": "-0.42 -0.20 -0.08", "O#9": "0.22 0.04 0.26", "O#10": "-0.14 0.04 0.12", "O#11": "0.10 -0.28 -0.04", "O#12": "-0.30 0.48 0.07"}, "changes_of_bonds_with_those_moves": {"O#1–Hf#2": 0.29, "O#1–Y#3": -0.65, "O#1–Y#4": 0.48, "O#1–Y#5": -0.15, "O#1–O#6": 1.59, "O#1–O#7": -0.75, "O#1–O#9": -0.44, "O#1–O#10": 0.48, "O#1–O#11": -0.9}, "isotopes_in_r²SCAN": [{"change": "¹⁸O in place of ¹⁶O at O#1", "wavenumber_cm⁻¹": 635, "shift_cm⁻¹": -4.7}, {"change": "¹⁸O in place of ¹⁶O at O#6", "wavenumber_cm⁻¹": 632, "shift_cm⁻¹": -7.8}], "by_method_cm⁻¹": {"r²SCAN": 640, "HSE06": 640, "PBEsol": 616, "RPBE": 629}, "methods'_range_as_%_of_their_mean": 3.9}, {"r²SCAN_wavenumber_cm⁻¹": 628, "degeneracy": 1, "lies": "2% above the host's phonon bands, but so near them that the longest longitudinal optical waves, which the cell lacks, may reach it", "motion": "It's mostly a motion of other atoms, with under a tenth of its kinetic energy on O#1.", "shares_of_its_kinetic_energy": {"O#9": 0.21, "O#11": 0.1, "O#8": 0.06, "O#1": 0.03}, "moves_for_a_longest_of_1": {"O#1": "-0.33 -0.10 -0.01", "Y#3": "0.07 -0.02 0.03", "O#6": "-0.19 -0.22 0.00", "O#7": "-0.14 -0.15 0.07", "O#8": "-0.12 0.30 0.39", "O#9": "-0.67 0.12 -0.73", "O#10": "0.15 0.09 -0.21", "O#11": "-0.50 0.45 -0.01", "O#12": "-0.27 0.07 -0.05"}, "changes_of_bonds_with_those_moves": {"O#1–Y#3": 0.28, "O#1–Y#4": -0.29, "O#1–Y#5": -0.16, "O#1–O#7": 0.2, "O#1–O#8": 0.41, "O#1–O#9": 0.77, "O#1–O#10": -0.48, "O#1–O#11": 0.56}, "isotopes_in_r²SCAN": [{"change": "¹⁸O in place of ¹⁶O at O#1", "wavenumber_cm⁻¹": 628, "shift_cm⁻¹": -0.8}, {"change": "¹⁸O in place of ¹⁶O at O#9", "no_value": "It then mixes with other modes, or no longer counts as local."}], "by_method_cm⁻¹": {"r²SCAN": 628, "HSE06": 628, "PBEsol": 604, "RPBE": 620}, "methods'_range_as_%_of_their_mean": 3.9}], "light_atoms_in_r²SCAN": [{"atom": "O#1", "neighbours_Å": {"Hf#2": 2.066, "Y#3": 2.248, "Y#4": 2.261, "Y#5": 2.286, "O#6": 2.502, "O#7": 2.531, "O#8": 2.578, "O#9": 2.651, "O#10": 2.71, "O#11": 2.718}, "principal_axes": [{"axis": "0.38 -0.62 0.68", "force_constant_eV/Å²": 18.4, "own_wavenumber_cm⁻¹": 559, "quartiles_cm⁻¹": [450, 560, 680]}, {"axis": "0.75 0.64 0.17", "force_constant_eV/Å²": 14.9, "own_wavenumber_cm⁻¹": 503, "quartiles_cm⁻¹": [370, 510, 610]}, {"axis": "-0.55 0.45 0.71", "force_constant_eV/Å²": 10.5, "own_wavenumber_cm⁻¹": 423, "quartiles_cm⁻¹": [300, 370, 540]}]}], "bonds_by_method_Å": {"O#1–Hf#2": {"r²SCAN": 2.066, "HSE06": 2.055, "PBEsol": 2.072, "RPBE": 2.08}}, "host_crystal": {"primitive_cell_Å": ["5.3045 5.3045 5.3045", "5.3045 -5.3045 -5.3045", "-5.3045 5.3045 -5.3045"], "supercell_matrices": {"80 sites": [[1, 0, 1], [0, 1, 1], [-1, -1, 0]]}}, "run_times": ["r²SCAN relaxation, force constants and local modes, in VASP, in the small cell (81 atoms): 8,155 s on 16 vCPUs (AMD EPYC).", "HSE06 relaxation and displacements, in VASP, in the small cell (81 atoms): 10,074 s on 32 vCPUs (Intel Xeon).", "PBEsol relaxation and displacements, in VASP, in the small cell (81 atoms): 2,205 s on 16 vCPUs (AMD EPYC).", "RPBE relaxation and displacements, in VASP, in the small cell (81 atoms): 3,038 s on 16 vCPUs (AMD EPYC).", "r²SCAN single point at another spin, in VASP, in the small cell (81 atoms): 304 s on 16 vCPUs (AMD EPYC)."]}